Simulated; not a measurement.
{"series": "Wet etching by HF₂⁻, with 3 further water molecules: M(NH₂)₂(NH₃)–NHM(NH₂)₂(NH₃)", "what_changes": "the element M", "about": "These values are gathered from the members' own records, and the series may have further members that aren't given here. A pair of members is compared in the methods that have both. The methods disagree on it if two put it in opposite orders, each by more than any stated margin, and it's otherwise too close to tell if one is within that margin. Signs are counted likewise. A percentage is null where the mean size is within the margin. Agreement between methods doesn't show that they're right.", "quantities": [{"quantity": "the free-energy barrier at 25 °C, in kJ/mol, as the largest rise from the separate reactants, their complex or an intermediate", "methods_and_checks": ["Each cluster is a free molecule, whose name gives the bond that breaks after a dash, or as atoms 1 and 2 of its SMILES, and one step's rate isn't a film's etch rate. The functionals' values are def2-TZVPD single points by PySCF 2.15.1, in SMD water unless another continuum is named, on B3LYP-D4's structures, which a learned potential proposed, and with B3LYP-D4's vibrations. Any CCSD(T) is Psi4 1.11's DLPNO, with MP2's correction to the basis limit and ωB97M-V's solvation. The separate reactants are the cluster alone, and the etchant with its waters, each at 1 mol/L but for water, which is pure. Every method's barrier is along the path whose top is the lowest found by ωB97M-V, though it may start from a minimum beside that path, and every method's highest free energy is on that same path, which needn't be the lowest by the other methods. These calculations missed their check against measurements. ωB97M-V's barriers are 13 kJ/mol (17%) off on average for molecules in water, and order 49 of 53 clearly different pairs rightly, but its differences are about as far off as the measured ones are large. Against films' etch rates it's 27 kJ/mol (30%) off for Si, Ge and their compounds, and 44 (54%) too low for metals' oxides. It orders only 24 of 35 clear pairs of films rightly, and wrongly makes nitride faster than silica in dilute HF, and Ge slower than Si in H₂O₂.", "A metal starts with at most four neighbours here, fewer than it has in many solids, and so may react far more easily than its film. Its levels include its uptake of water, which is taken to be fast, so they aren't like for like with a nonmetal's. It can take up only the case's own few waters, which it shares with any second metal, so it may still have too few."], "members": [{"member": "Al(NH₂)₂(NH₃)–NHAl(NH₂)₂(NH₃)", "note": "Binding first. The cluster's form has NH₂(Al) and NH₂(Al)(Al) in place of the named form's NH(Al)(Al) and NH₃(Al), since none was found that is clearly lower by ωB97M-V.", "ωB97M-V": 43.7, "PBE0-D3(BJ)": 46.9, "r²SCAN-D4": 45.3, "LC-ωPBE-D3(BJ)": 48.3, "ωB97M-V in C-PCM": 44.9}, {"member": "Ga(NH₂)₂(NH₃)–NHGa(NH₂)₂(NH₃)", "note": "Binding first. The cluster's form has NH₂(Ga) and NH₂(Ga)(Ga) in place of the named form's NH(Ga)(Ga) and NH₃(Ga), since none was found that is clearly lower by ωB97M-V.", "ωB97M-V": 52.5, "PBE0-D3(BJ)": 52.4, "r²SCAN-D4": 53.0, "LC-ωPBE-D3(BJ)": 56.1, "ωB97M-V in C-PCM": 51.4}, {"member": "In(NH₂)₂(NH₃)–NHIn(NH₂)₂(NH₃)", "note": "Binding first. The cluster's form has NH₂(In) and NH₂(In)(In) in place of the named form's NH(In)(In) and NH₃(In), since none was found that is clearly lower by ωB97M-V.", "ωB97M-V": 52.3, "PBE0-D3(BJ)": 52.3, "r²SCAN-D4": 52.1, "LC-ωPBE-D3(BJ)": 53.5, "ωB97M-V in C-PCM": 51.1}], "agreement": {"margin": 4.0, "all methods": {"on_each_member's_sign": {"agree": 3, "disagree": 0}, "on_each_pair's_order": {"agree": 2, "disagree": 0, "too_close_to_tell": 1}}, "PBE0-D3(BJ) against ωB97M-V": {"on_each_member's_sign": {"agree": 3, "disagree": 0}, "on_each_pair's_order": {"agree": 2, "disagree": 0, "too_close_to_tell": 1}, "mean_difference": 1.03, "mean_absolute_difference_as_percent_of_the_mean_size": 2.2, "mean_absolute_difference_in_changes_between_members_as_percent_of_their_mean_size": 37.5}, "r²SCAN-D4 against ωB97M-V": {"on_each_member's_sign": {"agree": 3, "disagree": 0}, "on_each_pair's_order": {"agree": 2, "disagree": 0, "too_close_to_tell": 1}, "mean_difference": 0.633, "mean_absolute_difference_as_percent_of_the_mean_size": 1.5, "mean_absolute_difference_in_changes_between_members_as_percent_of_their_mean_size": 20.5}, "LC-ωPBE-D3(BJ) against ωB97M-V": {"on_each_member's_sign": {"agree": 3, "disagree": 0}, "on_each_pair's_order": {"agree": 2, "disagree": 0, "too_close_to_tell": 1}, "mean_difference": 3.13, "mean_absolute_difference_as_percent_of_the_mean_size": 6.3, "mean_absolute_difference_in_changes_between_members_as_percent_of_their_mean_size": 38.6}, "ωB97M-V in C-PCM against ωB97M-V": {"on_each_member's_sign": {"agree": 3, "disagree": 0}, "on_each_pair's_order": {"agree": 2, "disagree": 0, "too_close_to_tell": 1}, "mean_difference": -0.367, "mean_absolute_difference_as_percent_of_the_mean_size": 2.4, "mean_absolute_difference_in_changes_between_members_as_percent_of_their_mean_size": 27.3}}}, {"quantity": "the path's highest free energy above the separate reactants at 25 °C, in kJ/mol", "methods_and_checks": ["Each cluster is a free molecule, whose name gives the bond that breaks after a dash, or as atoms 1 and 2 of its SMILES, and one step's rate isn't a film's etch rate. The functionals' values are def2-TZVPD single points by PySCF 2.15.1, in SMD water unless another continuum is named, on B3LYP-D4's structures, which a learned potential proposed, and with B3LYP-D4's vibrations. Any CCSD(T) is Psi4 1.11's DLPNO, with MP2's correction to the basis limit and ωB97M-V's solvation. The separate reactants are the cluster alone, and the etchant with its waters, each at 1 mol/L but for water, which is pure. Every method's barrier is along the path whose top is the lowest found by ωB97M-V, though it may start from a minimum beside that path, and every method's highest free energy is on that same path, which needn't be the lowest by the other methods. These calculations missed their check against measurements. ωB97M-V's barriers are 13 kJ/mol (17%) off on average for molecules in water, and order 49 of 53 clearly different pairs rightly, but its differences are about as far off as the measured ones are large. Against films' etch rates it's 27 kJ/mol (30%) off for Si, Ge and their compounds, and 44 (54%) too low for metals' oxides. It orders only 24 of 35 clear pairs of films rightly, and wrongly makes nitride faster than silica in dilute HF, and Ge slower than Si in H₂O₂.", "A metal starts with at most four neighbours here, fewer than it has in many solids, and so may react far more easily than its film. Its levels include its uptake of water, which is taken to be fast, so they aren't like for like with a nonmetal's. It can take up only the case's own few waters, which it shares with any second metal, so it may still have too few."], "members": [{"member": "Al(NH₂)₂(NH₃)–NHAl(NH₂)₂(NH₃)", "ωB97M-V": -161.4, "PBE0-D3(BJ)": -135.7, "r²SCAN-D4": -165.3, "LC-ωPBE-D3(BJ)": -151.0, "ωB97M-V in C-PCM": -132.8}, {"member": "Ga(NH₂)₂(NH₃)–NHGa(NH₂)₂(NH₃)", "ωB97M-V": -56.5, "PBE0-D3(BJ)": -41.7, "r²SCAN-D4": -69.5, "LC-ωPBE-D3(BJ)": -43.9, "ωB97M-V in C-PCM": -33.1}, {"member": "In(NH₂)₂(NH₃)–NHIn(NH₂)₂(NH₃)", "ωB97M-V": -129.0, "PBE0-D3(BJ)": -108.1, "r²SCAN-D4": -144.9, "LC-ωPBE-D3(BJ)": -125.6, "ωB97M-V in C-PCM": -108.9}], "agreement": {"margin": 4.0, "all methods": {"on_each_member's_sign": {"agree": 3, "disagree": 0}, "on_each_pair's_order": {"agree": 3, "disagree": 0}}, "PBE0-D3(BJ) against ωB97M-V": {"on_each_member's_sign": {"agree": 3, "disagree": 0}, "on_each_pair's_order": {"agree": 3, "disagree": 0}, "mean_difference": 20.5, "mean_absolute_difference_as_percent_of_the_mean_size": 17.7, "mean_absolute_difference_in_changes_between_members_as_percent_of_their_mean_size": 10.4}, "r²SCAN-D4 against ωB97M-V": {"on_each_member's_sign": {"agree": 3, "disagree": 0}, "on_each_pair's_order": {"agree": 3, "disagree": 0}, "mean_difference": -10.9, "mean_absolute_difference_as_percent_of_the_mean_size": 9.5, "mean_absolute_difference_in_changes_between_members_as_percent_of_their_mean_size": 11.4}, "LC-ωPBE-D3(BJ) against ωB97M-V": {"on_each_member's_sign": {"agree": 3, "disagree": 0}, "on_each_pair's_order": {"agree": 3, "disagree": 0}, "mean_difference": 8.8, "mean_absolute_difference_as_percent_of_the_mean_size": 7.6, "mean_absolute_difference_in_changes_between_members_as_percent_of_their_mean_size": 8.8}, "ωB97M-V in C-PCM against ωB97M-V": {"on_each_member's_sign": {"agree": 3, "disagree": 0}, "on_each_pair's_order": {"agree": 3, "disagree": 0}, "mean_difference": 24.0, "mean_absolute_difference_as_percent_of_the_mean_size": 20.8, "mean_absolute_difference_in_changes_between_members_as_percent_of_their_mean_size": 8.1}}}]}